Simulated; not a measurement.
{"material": "R-3c Ga₂O₃(10-11) on Fm-3m SrS(100)", "family": "junctions of semiconductors and insulators", "design": {"substrate": "SrS", "film": "Ga2O3 R-3c", "fit": 1}, "method": "One abrupt interface between two stoichiometric slabs in vacuum, at 0 K, with the film strained to the substrate. Each crystal was relaxed beforehand in r²SCAN+rVV10 in VASP. The learned potential PET-MAD ranked its faces and endings, and with D3 chose the arrangement, and but for a ferromagnet set the film's thinning and inner displacements and each slab's far face, which DFT holds as they are. r²SCAN+rVV10 in our DFT code (PAW, 480 eV, dipole correction) relaxed up to 6 Å on each side of the interface, and the same atoms of each slab alone, for up to three pairs of endings. The values are those of the pair with the highest work of separation less what its two cuts cost in the potential. Band edges are those of the unstrained bulk crystals in HSE06, plus any spin–orbit shift from r²SCAN in VASP, lined up by the atoms' potentials in each slab's middle, and followed to the interface along any field there.", "check_against_measurements": {"summary": "The valence offsets were compared with published measurements on 103 pairs, whatever face was measured, and the conduction offsets on 40, many of them derived from measured gaps. They were 0.91 and 0.93 eV off (root mean square). Half of the valence offsets were within 0.38 eV, but 19 missed by over 1 eV, and the worst by 3.9 eV. Sorted afterwards, those with a face that is said to be made neutral by a partly filled plane, or with a warning of a field, did no better than predicting no change, and those with a gap of over 6 eV were about 1.2 eV off. The work and the dipole are unchecked. About a fifth of the library was added after this comparison: most of its magnets, ordered alloys and semimetals, every crystal of over 24 atoms, and those with Pr, Nd or a noble gas.", "properties": {"valence offset": {"bar": "missed, with a mean error in a change of 0.92 eV, against a bar of 0.35 and 1.76 for predicting no change", "least_change_taken_as_resolved": "0.95 eV"}, "conduction offset": {"bar": "missed, with a mean error in a change of 0.70 eV, against a bar of 0.35 and 1.42 for predicting no change", "least_change_taken_as_resolved": "0.95 eV"}}}, "known_limit": "Our DFT code often warns that a k-mesh, which is shifted off Γ, lacks the crystal's symmetry. For 107 bulk crystals with that warning, the HSE06 gaps were within 0.1 eV of VASP's. Its effect on the slabs is untested.", "warnings": ["Nothing tests whether the two crystals would react, or whether this interface could be grown. Other faces, endings or oxygen contents can give very different values."], "substrate": {"formula": "SrS", "space_group": "Fm-3m", "lattice_lengths_A": [6.025, 6.025, 6.025], "face": "(100)", "cells_in_the_ending": 1, "outer_planes_before_relaxing": "SrS, SrS at 3.0 Å", "hse06_gap_eV": 3.42, "spin_orbit_coupling_included": true, "bare_ionisation_energy_eV": 5.1, "bare_electron_affinity_eV": 1.68}, "film": {"formula": "Ga2O3", "space_group": "R-3c", "lattice_lengths_A": [4.985, 4.985, 13.421], "face": "(10-11)", "cells_in_the_ending": 1, "outer_planes_before_relaxing": "O, Ga at 0.4 Å, O at 0.8 Å, Ga at 1.2 Å", "hse06_gap_eV": 4.63, "spin_orbit_coupling_included": true, "bare_ionisation_energy_eV": 9.11, "bare_electron_affinity_eV": 4.48}, "fit": "4 cells of Ga₂O₃(10-11) on 5 of SrS(100), with [1-210] along [01-3], in 90.7 Å² and 240 atoms; the film is strained by +1.4% and −4.5% in the plane and +1.7% along its normal", "values": {"valence_offset_eV": -1.88, "conduction_offset_eV": -0.66, "work_of_separation_J_per_m2": 1.32, "shortest_distance_across_A": 2.32, "interface_dipole_eV": 2.14, "alignment": "staggered (type II), with the lower conduction edge in Ga₂O₃ and the higher valence edge in SrS"}, "standard_errors": {}, "definitions": {"valence_offset_eV": "The film's valence edge less the substrate's.", "conduction_offset_eV": "The film's conduction edge less the substrate's.", "work_of_separation_J_per_m2": "The energy to part the interface into two relaxed slabs, with the film still strained.", "shortest_distance_across_A": "The shortest distance between an atom of the substrate and one of the film.", "interface_dipole_eV": "How far joining raises the film's levels against the substrate's, from where a common vacuum level puts them."}, "search": ["the learned potential PET-MAD, with D3's dispersion, relaxed 32 placings, and has a work of separation of 1.36 J/m² for this one", "SrS ends, before relaxing and in one cell of its face, in SrS, SrS at 3.0 Å", "Ga₂O₃ ends, before relaxing and in one cell of its face, in O, Ga at 0.4 Å, O at 0.8 Å, Ga at 1.2 Å"], "other_endings": [], "bonding": "shortest distance across 2.32 Å (O–Sr, the film's atom first); contacts within 1.17 times their covalent radii and 0.7 Å of both atoms' shortest: O–Sr 7.7 per nm² at 2.32–2.74 Å, Ga–S 3.3 per nm² at 2.32–2.49 Å", "structure": {"cell_A": [[4.26, 8.521, 0.0], [-8.521, 4.26, 0.0], [0.0, 0.0, 50.4]], "symbols": "Sr S Sr S Sr S Sr S Sr S Sr S Sr S Sr S Sr S Sr S Sr S Sr S Sr S Sr S Sr S Sr S Sr S Sr S Sr S Sr S Sr S Sr S Sr S Sr S Sr S Sr S Sr S Sr S Sr S Sr S O Ga O Ga O O Ga O Ga O O Ga O Ga O O Ga O Ga O O Ga O Ga O O Ga O Ga O O Ga O Ga O O Ga O Ga O O Ga O Ga O O Ga O Ga O O Ga O Ga O O Ga O Ga O O Ga O Ga O O Ga O Ga O O Ga O Ga O O Ga O Ga O O Ga O Ga O O Ga O Ga O O Ga O Ga O O Ga O Ga O O Ga O Ga O O Ga O Ga O O Ga O Ga O O Ga O Ga O O Ga O Ga O O Ga O Ga O O Ga O Ga O O Ga O Ga O O Ga O Ga O O Ga O Ga O O Ga O Ga O O Ga O Ga O O Ga O Ga O O Ga O Ga O O Ga O Ga O O Ga O Ga O", "substrate_atoms": 60, "positions_from_the_learned_potential_A": [[-2.13, 6.39, 7.46], [-4.26, 8.52, 7.42], [-4.26, 4.26, 10.41], [-2.13, 6.39, 10.42], [-2.13, 6.39, 13.43], [-4.26, 4.26, 13.43], [-4.26, 4.26, 16.44], [-2.13, 6.39, 16.44], [-2.12, 6.41, 19.46], [-4.27, 4.29, 19.33], [-4.31, 4.22, 22.25], [-2.14, 6.3, 22.46], [-2.13, 10.65, 7.46], [-8.52, 4.26, 7.42], [-4.26, 8.52, 10.41], [-2.13, 10.65, 10.42], [-2.13, 10.65, 13.43], [-4.26, 8.52, 13.43], [-4.26, 8.52, 16.44], [-2.13, 10.65, 16.44], [-2.13, 10.61, 19.46], [-4.26, 8.5, 19.48], [-4.13, 8.5, 22.73], [-2.13, 10.71, 22.36], [-6.39, 6.39, 7.46], [0.0, 4.26, 7.42], [-8.52, 4.26, 10.41], [-6.39, 6.39, 10.42], [-6.39, 6.39, 13.43], [0.0, 0.0, 13.43], [0.0, 0.0, 16.44], [-6.39, 6.39, 16.44], [-6.4, 6.42, 19.47], [0.0, 0.01, 19.38], [-8.46, 4.3, 22.37], [-6.4, 6.4, 22.54], [2.13, 6.39, 7.46], [0.0, 8.52, 7.42], [0.0, 4.26, 10.41], [2.13, 6.39, 10.42], [2.13, 6.39, 13.43], [-0.0, 4.26, 13.43], [-0.0, 4.26, 16.44], [2.13, 6.39, 16.44], [2.15, 6.38, 19.51], [0.0, 4.27, 19.45], [-0.1, 4.22, 22.55], [2.2, 6.36, 22.53], [-2.13, 2.13, 7.46], [-4.26, 4.26, 7.42], [0.0, 8.52, 10.41], [-2.13, 2.13, 10.42], [-2.13, 2.13, 13.43], [-0.0, 8.52, 13.43], [-0.0, 8.52, 16.44], [-2.13, 2.13, 16.44], [-2.15, 2.11, 19.48], [0.01, 8.48, 19.47], [-0.05, 8.56, 22.75], [-2.18, 2.12, 22.41], [-0.16, 4.67, 42.98], [-1.41, 3.65, 42.21], [-1.05, 7.45, 42.07], [-4.18, 4.77, 41.73], [-3.63, 6.5, 41.36], [-1.66, 4.71, 40.62], [-1.73, 6.54, 40.43], [-4.47, 4.12, 39.93], [-0.96, 3.5, 39.39], [-0.26, 6.6, 39.11], [-2.91, 6.3, 38.66], [-4.31, 5.14, 38.26], [-0.84, 4.49, 37.78], [-1.42, 6.37, 37.42], [-3.49, 3.95, 37.0], [0.5, 6.24, 36.57], [-1.57, 3.81, 36.16], [-2.14, 5.71, 35.74], [-4.0, 5.04, 35.33], [-5.44, 3.88, 34.91], [-2.75, 3.58, 34.48], [-2.05, 6.68, 34.07], [-3.92, 6.01, 33.65], [-1.29, 3.64, 33.24], [-1.23, 5.48, 32.82], [-4.7, 3.51, 32.39], [-4.64, 5.34, 31.98], [0.12, 7.25, 31.56], [-1.74, 6.57, 31.15], [-3.18, 5.41, 30.73], [-0.49, 5.11, 30.3], [-1.89, 3.93, 29.88], [-1.63, 7.54, 29.49], [-4.32, 5.19, 29.1], [1.05, 7.0, 28.62], [-2.42, 5.04, 28.16], [-2.31, 6.88, 27.84], [-5.06, 4.46, 27.45], [-1.6, 3.81, 26.91], [-0.92, 6.99, 26.55], [-3.69, 6.64, 25.9], [0.43, 5.27, 25.8], [-1.35, 4.89, 25.25], [-2.08, 6.63, 24.91], [-4.01, 4.11, 24.54], [1.97, 8.93, 42.98], [0.72, 7.91, 42.21], [-3.18, 3.19, 42.07], [-2.05, 9.03, 41.73], [-1.5, 10.76, 41.36], [0.47, 8.97, 40.62], [-3.86, 2.28, 40.43], [-2.34, 8.38, 39.93], [1.17, 7.76, 39.39], [-2.39, 2.34, 39.11], [-0.78, 10.56, 38.66], [-2.18, 9.4, 38.26], [1.29, 8.75, 37.78], [-3.55, 2.11, 37.42], [-1.36, 8.21, 37.0], [-1.64, 1.98, 36.57], [0.56, 8.07, 36.16], [-0.01, 9.97, 35.74], [-1.87, 9.3, 35.33], [-3.31, 8.14, 34.91], [-0.62, 7.84, 34.48], [-4.18, 2.42, 34.07], [-1.79, 10.27, 33.65], [0.84, 7.9, 33.24], [0.9, 9.74, 32.82], [-2.57, 7.77, 32.39], [-2.51, 9.61, 31.98], [-2.01, 2.99, 31.56], [-3.87, 2.31, 31.15], [-1.05, 9.67, 30.73], [1.64, 9.37, 30.3], [0.23, 8.2, 29.89], [-3.75, 3.29, 29.51], [-2.22, 9.42, 29.08], [-1.07, 2.72, 28.63], [-0.29, 9.28, 28.19], [-4.51, 2.61, 27.92], [-2.94, 8.7, 27.38], [0.54, 8.1, 26.93], [-3.04, 2.69, 26.7], [-1.45, 10.87, 26.07], [-1.56, 0.93, 25.66], [0.84, 9.17, 25.17], [-4.07, 2.41, 25.14], [-1.99, 8.44, 24.46], [-5.49, 4.67, 42.98], [-6.73, 3.65, 42.21], [-6.37, 7.45, 42.07], [-0.99, 0.51, 41.73], [-0.44, 2.24, 41.36], [-6.98, 4.71, 40.62], [-7.06, 6.54, 40.43], [2.99, 8.38, 39.93], [-6.29, 3.5, 39.39], [-5.58, 6.6, 39.11], [0.29, 2.04, 38.66], [-1.12, 0.88, 38.26], [-6.17, 4.49, 37.78], [-6.75, 6.37, 37.42], [3.96, 8.21, 37.0], [-4.83, 6.24, 36.57], [-6.9, 3.81, 36.16], [-7.47, 5.71, 35.74], [-0.81, 0.78, 35.33], [2.02, 8.14, 34.91], [-3.82, 12.1, 34.48], [1.14, 2.42, 34.07], [-0.72, 1.75, 33.65], [-6.62, 3.64, 33.24], [-6.56, 5.48, 32.82], [2.76, 7.77, 32.39], [-1.44, 1.08, 31.98], [-5.2, 7.25, 31.56], [-7.07, 6.57, 31.15], [0.02, 1.15, 30.73], [-5.81, 5.11, 30.3], [-7.23, 3.94, 29.89], [1.58, 3.28, 29.5], [-1.15, 0.9, 29.08], [-4.26, 7.0, 28.61], [-7.76, 5.03, 28.18], [0.85, 2.61, 27.88], [2.42, 8.7, 27.38], [-6.95, 3.84, 26.9], [-6.25, 7.01, 26.62], [-0.42, 2.35, 25.94], [-4.84, 5.21, 25.75], [-6.65, 4.89, 25.29], [-7.23, 6.68, 24.99], [3.51, 8.3, 24.53], [-3.36, 8.93, 42.98], [-4.6, 7.91, 42.21], [-4.24, 11.71, 42.07], [1.14, 4.77, 41.73], [1.69, 6.5, 41.36], [-4.85, 8.97, 40.62], [-4.93, 10.8, 40.43], [0.86, 4.12, 39.93], [-4.16, 7.76, 39.39], [-3.45, 10.86, 39.11], [2.42, 6.3, 38.66], [1.01, 5.14, 38.26], [-4.04, 8.75, 37.78], [-4.62, 10.63, 37.42], [1.83, 3.95, 37.0], [-2.7, 10.5, 36.57], [-4.77, 8.07, 36.16], [-5.34, 9.97, 35.74], [1.32, 5.04, 35.33], [-0.11, 3.88, 34.91], [-5.95, 7.84, 34.48], [3.27, 6.68, 34.07], [1.41, 6.01, 33.65], [-4.49, 7.9, 33.24], [-4.43, 9.74, 32.82], [0.63, 3.51, 32.39], [0.69, 5.34, 31.98], [-3.07, 11.51, 31.56], [-4.94, 10.83, 31.15], [2.15, 5.41, 30.73], [-3.68, 9.37, 30.3], [-5.09, 8.19, 29.88], [3.7, 7.53, 29.48], [1.0, 5.19, 29.1], [-2.14, 11.24, 28.66], [-5.62, 9.3, 28.16], [3.04, 6.86, 27.81], [0.24, 4.45, 27.46], [-4.78, 8.1, 26.9], [-4.04, 11.15, 26.59], [1.66, 6.63, 26.02], [-2.75, 9.6, 25.71], [-4.55, 9.18, 25.13], [3.05, 6.54, 24.77], [1.22, 4.2, 24.54]], "relaxed_positions_A": [[-2.13, 6.39, 7.46], [-4.26, 8.52, 7.42], [-4.26, 4.26, 10.41], [-2.13, 6.39, 10.42], [-2.13, 6.39, 13.43], [-4.26, 4.26, 13.43], [-4.26, 4.26, 16.44], [-2.13, 6.39, 16.44], [-2.12, 6.41, 19.43], [-4.27, 4.29, 19.35], [-4.32, 4.23, 22.24], [-2.15, 6.3, 22.47], [-2.13, 10.65, 7.46], [-8.52, 4.26, 7.42], [-4.26, 8.52, 10.41], [-2.13, 10.65, 10.42], [-2.13, 10.65, 13.43], [-4.26, 8.52, 13.43], [-4.26, 8.52, 16.44], [-2.13, 10.65, 16.44], [-2.14, 10.62, 19.44], [-4.27, 8.5, 19.51], [-4.11, 8.51, 22.7], [-2.14, 10.73, 22.36], [-6.39, 6.39, 7.46], [0.0, 4.26, 7.42], [-8.52, 4.26, 10.41], [-6.39, 6.39, 10.42], [-6.39, 6.39, 13.43], [0.0, 0.0, 13.43], [0.0, 0.0, 16.44], [-6.39, 6.39, 16.44], [-6.41, 6.43, 19.44], [-0.0, 0.01, 19.4], [-8.46, 4.3, 22.37], [-6.41, 6.42, 22.61], [2.13, 6.39, 7.46], [0.0, 8.52, 7.42], [0.0, 4.26, 10.41], [2.13, 6.39, 10.42], [2.13, 6.39, 13.43], [0.0, 4.26, 13.43], [0.0, 4.26, 16.44], [2.13, 6.39, 16.44], [2.14, 6.38, 19.47], [-0.01, 4.26, 19.48], [-0.12, 4.22, 22.55], [2.16, 6.36, 22.5], [-2.13, 2.13, 7.46], [-4.26, 4.26, 7.42], [0.0, 8.52, 10.41], [-2.13, 2.13, 10.42], [-2.13, 2.13, 13.43], [0.0, 8.52, 13.43], [0.0, 8.52, 16.44], [-2.13, 2.13, 16.44], [-2.16, 2.11, 19.47], [0.0, 8.49, 19.51], [-0.09, 8.57, 22.72], [-2.21, 2.11, 22.49], [-0.15, 4.67, 42.97], [-1.4, 3.65, 42.19], [-1.04, 7.45, 42.05], [-4.17, 4.77, 41.71], [-3.62, 6.49, 41.34], [-1.65, 4.71, 40.61], [-1.72, 6.54, 40.42], [-4.46, 4.12, 39.91], [-0.95, 3.5, 39.37], [-0.25, 6.6, 39.1], [-2.9, 6.3, 38.65], [-4.3, 5.14, 38.24], [-0.84, 4.49, 37.76], [-1.42, 6.37, 37.4], [-3.49, 3.95, 36.99], [0.5, 6.24, 36.56], [-1.57, 3.81, 36.14], [-2.13, 5.71, 35.73], [-4.0, 5.03, 35.31], [-5.43, 3.88, 34.9], [-2.74, 3.57, 34.46], [-2.04, 6.68, 34.05], [-3.91, 6.0, 33.64], [-1.28, 3.64, 33.22], [-1.22, 5.48, 32.81], [-4.69, 3.51, 32.37], [-4.63, 5.34, 31.96], [0.13, 7.24, 31.54], [-1.73, 6.56, 31.13], [-3.17, 5.41, 30.72], [-0.48, 5.1, 30.28], [-1.88, 3.93, 29.85], [-1.63, 7.53, 29.47], [-4.31, 5.18, 29.07], [1.06, 7.0, 28.61], [-2.41, 5.04, 28.15], [-2.3, 6.87, 27.8], [-5.05, 4.47, 27.45], [-1.6, 3.81, 26.88], [-0.89, 6.99, 26.52], [-3.68, 6.62, 25.92], [0.39, 5.31, 25.82], [-1.38, 4.89, 25.26], [-2.09, 6.64, 24.87], [-4.01, 4.1, 24.53], [1.98, 8.93, 42.97], [0.73, 7.91, 42.19], [-3.17, 3.19, 42.05], [-2.04, 9.03, 41.71], [-1.49, 10.75, 41.34], [0.48, 8.97, 40.61], [-3.85, 2.28, 40.42], [-2.33, 8.38, 39.91], [1.18, 7.76, 39.37], [-2.38, 2.34, 39.1], [-0.77, 10.56, 38.65], [-2.17, 9.4, 38.24], [1.29, 8.75, 37.76], [-3.55, 2.11, 37.4], [-1.36, 8.21, 36.99], [-1.63, 1.98, 36.56], [0.56, 8.07, 36.14], [-0.0, 9.97, 35.73], [-1.87, 9.29, 35.31], [-3.3, 8.14, 34.9], [-0.61, 7.83, 34.46], [-4.17, 2.42, 34.05], [-1.78, 10.26, 33.64], [0.85, 7.9, 33.22], [0.91, 9.74, 32.81], [-2.56, 7.77, 32.37], [-2.5, 9.6, 31.96], [-2.0, 2.98, 31.54], [-3.86, 2.3, 31.13], [-1.04, 9.67, 30.72], [1.65, 9.36, 30.28], [0.24, 8.2, 29.85], [-3.74, 3.28, 29.49], [-2.22, 9.41, 29.05], [-1.06, 2.71, 28.62], [-0.27, 9.28, 28.18], [-4.51, 2.61, 27.89], [-2.92, 8.7, 27.37], [0.56, 8.12, 26.9], [-3.04, 2.68, 26.69], [-1.39, 10.86, 26.07], [-1.52, 0.9, 25.62], [0.86, 9.15, 25.17], [-4.03, 2.4, 25.11], [-2.02, 8.46, 24.47], [-5.48, 4.67, 42.97], [-6.72, 3.65, 42.19], [-6.36, 7.45, 42.05], [-0.98, 0.51, 41.71], [-0.43, 2.23, 41.34], [-6.98, 4.71, 40.61], [-7.05, 6.54, 40.42], [2.99, 8.38, 39.91], [-6.28, 3.5, 39.37], [-5.58, 6.6, 39.1], [0.3, 2.04, 38.65], [-1.11, 0.88, 38.24], [-6.16, 4.49, 37.76], [-6.74, 6.37, 37.4], [3.97, 8.21, 36.99], [-4.82, 6.24, 36.56], [-6.89, 3.81, 36.14], [-7.46, 5.71, 35.73], [-0.8, 0.77, 35.31], [2.02, 8.14, 34.9], [-3.81, 12.09, 34.46], [1.15, 2.42, 34.05], [-0.71, 1.74, 33.64], [-6.61, 3.64, 33.22], [-6.55, 5.48, 32.81], [2.77, 7.77, 32.37], [-1.43, 1.08, 31.96], [-5.2, 7.24, 31.54], [-7.06, 6.56, 31.13], [0.03, 1.15, 30.72], [-5.8, 5.1, 30.28], [-7.22, 3.94, 29.86], [1.58, 3.28, 29.48], [-1.14, 0.89, 29.05], [-4.25, 6.99, 28.6], [-7.74, 5.04, 28.18], [0.86, 2.61, 27.85], [2.45, 8.7, 27.36], [-6.93, 3.86, 26.88], [-6.24, 7.03, 26.6], [-0.39, 2.33, 25.94], [-4.83, 5.2, 25.73], [-6.64, 4.91, 25.3], [-7.21, 6.71, 24.95], [3.54, 8.22, 24.55], [-3.35, 8.93, 42.97], [-4.59, 7.91, 42.19], [-4.23, 11.71, 42.05], [1.15, 4.77, 41.71], [1.7, 6.49, 41.34], [-4.84, 8.97, 40.61], [-4.92, 10.8, 40.42], [0.86, 4.12, 39.91], [-4.15, 7.76, 39.37], [-3.45, 10.86, 39.1], [2.43, 6.3, 38.65], [1.02, 5.14, 38.24], [-4.03, 8.75, 37.76], [-4.61, 10.63, 37.4], [1.84, 3.95, 36.99], [-2.69, 10.5, 36.56], [-4.76, 8.07, 36.14], [-5.33, 9.97, 35.73], [1.33, 5.03, 35.31], [-0.11, 3.88, 34.9], [-5.94, 7.83, 34.46], [3.28, 6.68, 34.05], [1.42, 6.0, 33.64], [-4.48, 7.9, 33.22], [-4.42, 9.74, 32.81], [0.64, 3.51, 32.37], [0.7, 5.34, 31.96], [-3.07, 11.5, 31.54], [-4.93, 10.83, 31.13], [2.16, 5.41, 30.72], [-3.67, 9.36, 30.28], [-5.08, 8.19, 29.84], [3.71, 7.52, 29.46], [1.01, 5.19, 29.07], [-2.11, 11.24, 28.66], [-5.6, 9.29, 28.16], [3.06, 6.86, 27.76], [0.24, 4.45, 27.46], [-4.77, 8.11, 26.86], [-3.97, 11.13, 26.62], [1.69, 6.61, 26.05], [-2.76, 9.65, 25.71], [-4.57, 9.19, 25.13], [2.95, 6.48, 24.67], [1.19, 4.25, 24.56]], "largest_force_eV_per_A": 0.028}, "run_times": ["structure search with the learned potential PET-MAD and D3 (240 atoms): 855 s on 16 vCPUs (AMD EPYC).", "r²SCAN+rVV10 potentials and edges of a bulk crystal in our DFT code, 2 runs (2 to 10 atoms): 4 to 5 s each on 16 vCPUs (AMD EPYC).", "HSE06 band edges of a bulk crystal in our DFT code, 2 runs (2 to 10 atoms): 4 to 7 s each on 16 vCPUs (AMD EPYC).", "r²SCAN+rVV10 relaxation of a slab in our DFT code, 3 runs (60 to 240 atoms): 33 to 737 s each on 16 vCPUs (Intel Xeon).", "r²SCAN+rVV10 single point of a slab in our DFT code, 3 runs (60 to 240 atoms): 23 to 150 s each on 16 vCPUs (AMD EPYC, Intel Xeon)."]}